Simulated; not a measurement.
{"material": "R-3m Bi₂Te₂Se(0001) on Cmcm La₃TaO₇(110)", "family": "junctions of semiconductors and insulators", "design": {"substrate": "La3TaO7", "film": "Bi2Te2Se", "fit": 1}, "method": "One abrupt interface between two stoichiometric slabs in vacuum, at 0 K, with the film strained to the substrate. Indices are on the axes of each space group's standard setting. Each crystal was relaxed beforehand in r²SCAN+rVV10 in VASP. The learned potential PET-MAD ranked its faces and endings, and with D3 chose the arrangement, and but for magnetic metals and some other magnets set the film's thinning and inner displacements and each slab's far face, which DFT holds as they are. r²SCAN+rVV10 in our DFT code (PAW, 480 eV, dipole correction) relaxed up to 6 Å on each side of the interface, and the same atoms of each slab alone, for up to three pairs of endings. The values are those of the pair with the highest work of separation less the cost of its two cuts, which is the potential's. Band edges are those of the unstrained bulk crystals in HSE06, plus any spin–orbit shift, lined up by the atoms' potentials in each slab's middle, and followed to the interface along any field there. The spin–orbit shifts of Bi₂Te₂Se are HSE06's own, on that build. They're how far the whole zone's edges move, against the mean potential, when the coupling is turned on. The spin–orbit shifts of La₃TaO₇ are from r²SCAN in VASP.", "check_against_measurements": {"summary": "The valence offsets were compared with published measurements on 103 pairs, whatever face was measured, and the conduction offsets on 40, many of them derived from measured gaps. They were 0.91 and 0.93 eV off (root mean square). Half of the valence offsets were within 0.38 eV, but 19 missed by over 1 eV, and the worst by 3.9 eV. Sorted afterwards, those with a face that is said to be made neutral by a partly filled plane, or with a warning of a field, did no better than predicting no change, and those with a gap of over 6 eV were about 1.2 eV off. The work and the dipole are unchecked. About a fifth of the library was added after this comparison: most of its magnets, ordered alloys and semimetals, every crystal of over 24 atoms, and those with Pr, Nd or a noble gas.", "properties": {"valence offset": {"bar": "missed, with a mean error in a change of 0.92 eV, against a bar of 0.35 and 1.76 for predicting no change", "least_change_taken_as_resolved": "0.95 eV"}, "conduction offset": {"bar": "missed, with a mean error in a change of 0.70 eV, against a bar of 0.35 and 1.42 for predicting no change", "least_change_taken_as_resolved": "0.95 eV"}}}, "known_limit": "Our DFT code often warns that a k-mesh, which is shifted off Γ, lacks the crystal's symmetry. For 107 bulk crystals with that warning, the HSE06 gaps were within 0.1 eV of VASP's. Its effect on the slabs is untested.", "warnings": ["Nothing tests how far the two crystals would react in time, or whether this interface could be grown. Other faces, endings or oxygen contents can give very different values."], "caution": "Some of these results are doubtful; see the notes after them.", "substrate": {"formula": "La3TaO7", "space_group": "Cmcm", "lattice_lengths_A": [11.17, 7.529, 7.749], "face": "(110)", "cells_in_the_ending": 1, "outer_planes_before_relaxing": "O, La at 0.7 Å, La at 1.1 Å, O₃ at 1.8 Å (the cut goes through a plane of La₂, and leaves it partly filled, with La)", "on_the_relaxed_bare_face": "each element's outermost atom lies at a depth of 0.0 Å for O, 1.0 Å for La and 3.9 Å for Ta", "hse06_gap_eV": 4.93, "r2scan_rvv10_gap_without_spin_orbit_coupling_eV": 3.94, "spin_orbit_coupling_included": true, "bare_ionisation_energy_eV": 5.67, "bare_electron_affinity_eV": 0.75}, "film": {"formula": "Bi2Te2Se", "space_group": "R-3m", "lattice_lengths_A": [4.306, 4.306, 30.945], "face": "(0001)", "cells_in_the_ending": 1, "outer_planes_before_relaxing": "Te, Bi at 1.8 Å", "on_the_relaxed_bare_face": "each element's outermost atom lies at a depth of 0.0 Å for Te, 1.7 Å for Bi and 3.4 Å for Se", "note": "The lattice lengths are the unstrained crystal's, and the bare levels the strained film's.", "hse06_gap_eV": 0.24, "r2scan_rvv10_gap_without_spin_orbit_coupling_eV": 0.54, "spin_orbit_coupling_included": true, "bare_ionisation_energy_eV": 5.52, "bare_electron_affinity_eV": 5.28}, "fit": "6 cells of Bi₂Te₂Se(0001) on 2 of La₃TaO₇(110), with [10-10] along [001], in 104.4 Å² and 222 atoms; the film is strained by +4.3% and +3.9% in the plane and −4.5% along its normal", "values": {"valence_offset_eV": 0.96, "conduction_offset_eV": -3.73, "work_of_separation_J_per_m2": 0.33, "shortest_distance_across_A": 2.31, "interface_dipole_eV": 0.81, "alignment": "straddling (type I), with the lower conduction edge in Bi₂Te₂Se and the higher valence edge in Bi₂Te₂Se"}, "standard_errors": {"work_of_separation_J_per_m2": 0.05, "valence_offset_eV": 0.17, "conduction_offset_eV": 0.17, "interface_dipole_eV": 0.31, "shortest_distance_across_A": 0.15}, "definitions": {"valence_offset_eV": "The film's valence edge less the substrate's.", "conduction_offset_eV": "The film's conduction edge less the substrate's.", "work_of_separation_J_per_m2": "The energy to part the interface into two relaxed slabs, with the film still strained.", "shortest_distance_across_A": "The shortest distance between an atom of the substrate and one of the film.", "interface_dipole_eV": "How far joining raises the film's levels against the substrate's, from where a common vacuum level puts them.", "standard_errors": "Rough allowances for tied endings, a field in a slab, charge in r²SCAN's bands or a semimetal's gap on the k-mesh. They aren't statistical, and leave out the method's own error."}, "search": ["the learned potential PET-MAD, with D3's dispersion, relaxed 48 placings of 3 pairs of endings, and has a work of separation of 0.54 J/m² for this one", "La₃TaO₇ ends, before relaxing and in one cell of its face, in O, La at 0.7 Å, La at 1.1 Å, O₃ at 1.8 Å (the cut goes through a plane of La₂, and leaves it partly filled, with La)", "Bi₂Te₂Se ends, before relaxing and in one cell of its face, in Te, Bi at 1.8 Å"], "other_endings": ["in the same DFT with La₃TaO₇ ending in La, LaO at 0.6 Å, O₃ at 1.1 Å, LaO₃ at 2.8 Å (the cut goes through a plane of La₂, and leaves it partly filled, with La), which ranks 0.00 J/m² behind: valence offset +0.62 eV, conduction offset −4.07 eV, dipole +1.43 eV and work of separation 0.42 J/m², with a bare ionisation energy of 4.70 eV for La₃TaO₇ and Te–O nearest across (its joined cell's furthest atom, of Te, moved 0.84 Å)", "in the same DFT with La₃TaO₇ ending in O, La at 0.5 Å, La at 1.0 Å, O at 1.6 Å (the cut goes through a plane of O₃, and leaves it partly filled, with O), which ranks 0.16 J/m² behind: valence offset +0.29 eV, conduction offset −4.39 eV, dipole +0.49 eV and work of separation 0.31 J/m², with a bare ionisation energy of 5.32 eV for La₃TaO₇ and Te–O nearest across (its joined cell's furthest atom, of O, moved 0.76 Å; less sure, for a field in a slab)", "another pair of endings ties with the first, in this ranking or in the potential's alone, so its values could have come first"], "bonding": "shortest distance across 2.31 Å (Te–O, the film's atom first); contacts within 1.17 times their covalent radii and 0.7 Å of both atoms' shortest: Te–O 1.0 per nm² at 2.31 Å, Te–La 2.9 per nm² at 3.39–3.53 Å", "structure": {"cell_A": [[0.0, 7.749, 0.0], [-13.471, 0.0, 0.0], [0.0, 0.0, 64.0]], "symbols": "O La La O O O O O O La Ta Ta La O O O O O O O La La La La O O O O O O O La Ta Ta La O O O O O O O La La La La O O O O O O O La Ta Ta La O O O O O O La La O O La La O O O O O O La Ta Ta La O O O O O O O La La La La O O O O O O O La Ta Ta La O O O O O O O La La La La O O O O O O O La Ta Ta La O O O O O O La La O Te Bi Se Bi Te Te Bi Se Bi Te Te Bi Se Bi Te Te Bi Se Bi Te Te Bi Se Bi Te Te Bi Se Bi Te Te Bi Se Bi Te Te Bi Se Bi Te Te Bi Se Bi Te Te Bi Se Bi Te Te Bi Se Bi Te Te Bi Se Bi Te Te Bi Se Bi Te Te Bi Se Bi Te Te Bi Se Bi Te Te Bi Se Bi Te Te Bi Se Bi Te Te Bi Se Bi Te", "substrate_atoms": 132, "positions_from_the_learned_potential_A": [[-4.43, 1.43, 7.69], [-5.56, 0.0, 8.7], [-2.73, 2.03, 8.95], [-0.51, 1.35, 9.33], [-3.08, 4.16, 9.84], [-3.39, 7.59, 9.73], [-4.13, 1.98, 11.16], [-5.71, 4.25, 11.36], [-5.7, 7.42, 11.19], [-0.93, 5.77, 11.38], [-3.76, 0.01, 11.64], [-3.81, 3.9, 11.59], [-6.82, 1.97, 11.65], [-1.81, 3.63, 12.1], [-1.85, 0.26, 12.03], [-3.49, 5.85, 12.03], [-4.07, 3.63, 13.56], [-4.16, 0.29, 13.54], [-0.6, 5.84, 13.59], [-0.37, 1.94, 14.0], [-5.04, 5.81, 14.2], [-1.68, 0.0, 14.65], [-1.68, 3.87, 14.65], [-5.05, 1.94, 15.11], [-2.99, 5.81, 15.3], [-2.78, 1.94, 15.62], [-5.94, 4.14, 15.84], [-5.94, 7.48, 15.84], [-6.59, 1.94, 17.37], [-1.51, 4.14, 17.39], [-1.51, 7.48, 17.39], [-3.37, 5.81, 17.61], [-6.31, 0.0, 17.77], [-6.31, 3.87, 17.77], [-2.52, 1.94, 17.94], [-4.38, 3.61, 18.16], [-4.38, 0.27, 18.16], [-6.04, 5.81, 18.18], [-6.68, 3.61, 19.71], [-6.68, 0.27, 19.71], [-3.11, 5.81, 19.93], [-2.9, 1.94, 20.24], [-0.84, 5.81, 20.44], [-4.21, 0.0, 20.9], [-4.21, 3.87, 20.9], [-0.85, 1.94, 21.35], [-5.57, 5.76, 21.6], [-5.28, 1.96, 21.92], [-1.73, 4.15, 21.99], [-1.82, 7.52, 21.95], [-2.38, 1.97, 23.51], [-4.02, 4.09, 23.5], [-4.09, 7.51, 23.33], [-5.78, 5.82, 23.93], [-2.08, 7.75, 23.93], [-2.1, 3.87, 23.94], [-4.93, 1.87, 24.15], [-0.16, 3.54, 24.33], [-0.19, 0.37, 24.17], [-1.75, 5.85, 24.32], [-2.43, 3.75, 25.83], [-2.95, 0.25, 25.61], [-5.32, 5.12, 26.13], [-3.16, 5.94, 26.7], [-7.02, 3.74, 26.79], [-1.2, 5.58, 27.6], [-11.17, 1.43, 7.69], [-12.29, 0.0, 8.7], [-9.46, 2.03, 8.95], [-7.25, 1.35, 9.33], [-9.82, 4.16, 9.84], [-10.12, 7.59, 9.73], [-10.87, 1.98, 11.16], [-12.45, 4.25, 11.36], [-12.44, 7.42, 11.19], [-7.66, 5.77, 11.38], [-10.5, 0.01, 11.64], [-10.55, 3.9, 11.59], [-0.09, 1.97, 11.65], [-8.54, 3.63, 12.1], [-8.59, 0.26, 12.03], [-10.23, 5.85, 12.03], [-10.8, 3.63, 13.56], [-10.89, 0.29, 13.54], [-7.34, 5.84, 13.59], [-7.11, 1.94, 14.0], [-11.78, 5.81, 14.2], [-8.42, 0.0, 14.65], [-8.42, 3.87, 14.65], [-11.79, 1.94, 15.11], [-9.73, 5.81, 15.3], [-9.51, 1.94, 15.62], [-12.67, 4.14, 15.84], [-12.67, 7.48, 15.84], [-13.32, 1.94, 17.37], [-8.25, 4.14, 17.39], [-8.25, 7.48, 17.39], [-10.1, 5.81, 17.61], [-13.05, 0.0, 17.77], [-13.05, 3.87, 17.77], [-9.26, 1.94, 17.94], [-11.11, 3.61, 18.16], [-11.11, 0.27, 18.16], [-12.77, 5.81, 18.18], [-13.42, 3.61, 19.71], [-13.42, 0.27, 19.71], [-9.85, 5.81, 19.93], [-9.63, 1.94, 20.24], [-7.57, 5.81, 20.44], [-10.94, 0.0, 20.9], [-10.94, 3.87, 20.9], [-7.58, 1.94, 21.35], [-12.3, 5.78, 21.59], [-12.02, 1.96, 21.93], [-8.51, 4.15, 21.95], [-8.56, 7.51, 21.95], [-9.14, 1.96, 23.51], [-10.78, 4.1, 23.46], [-10.81, 7.51, 23.38], [-12.51, 5.84, 23.93], [-8.81, 0.0, 23.94], [-8.86, 3.89, 23.9], [-11.67, 1.89, 24.15], [-6.93, 3.52, 24.25], [-6.91, 0.37, 24.17], [-8.47, 5.84, 24.32], [-9.23, 3.74, 25.78], [-9.58, 0.24, 25.67], [-11.98, 5.2, 26.12], [-9.87, 5.93, 26.76], [-0.21, 3.9, 26.87], [-8.02, 5.3, 27.77], [-3.85, 4.87, 56.31], [-6.1, 6.15, 54.65], [-3.86, 7.44, 52.88], [-8.35, 4.85, 51.13], [-6.11, 6.14, 49.47], [-3.86, 7.44, 46.48], [-8.35, 4.86, 44.81], [-6.11, 6.15, 43.04], [-3.86, 7.44, 41.28], [-6.11, 0.98, 39.61], [-6.11, 6.15, 36.62], [-3.86, 7.44, 34.96], [-3.85, 4.86, 33.16], [-6.16, 6.16, 31.46], [-3.87, 7.42, 29.81], [-8.34, 4.87, 56.31], [-10.59, 6.15, 54.65], [-8.35, 7.44, 52.88], [-12.84, 4.85, 51.13], [-10.6, 6.14, 49.47], [-8.35, 7.44, 46.48], [-12.84, 4.86, 44.81], [-10.6, 6.15, 43.04], [-8.35, 7.44, 41.28], [-10.6, 0.98, 39.61], [-10.6, 6.15, 36.62], [-8.35, 7.44, 34.96], [-8.37, 4.95, 33.18], [-10.62, 6.17, 31.39], [-8.33, 7.53, 29.72], [-6.1, 0.99, 56.31], [-8.35, 2.28, 54.65], [-6.1, 3.57, 52.88], [-10.6, 0.98, 51.13], [-8.35, 2.27, 49.47], [-6.11, 3.57, 46.48], [-10.6, 0.98, 44.81], [-8.35, 2.27, 43.04], [-6.11, 3.56, 41.28], [-8.35, 4.85, 39.61], [-8.35, 2.28, 36.62], [-6.11, 3.57, 34.96], [-6.21, 0.98, 33.16], [-8.42, 2.22, 31.44], [-6.01, 3.5, 29.95], [-12.83, 4.87, 56.31], [-1.61, 6.15, 54.65], [-12.84, 7.44, 52.88], [-3.86, 4.85, 51.13], [-1.61, 6.14, 49.47], [-12.84, 7.44, 46.48], [-3.86, 4.86, 44.81], [-1.61, 6.15, 43.04], [-12.84, 7.44, 41.28], [-1.61, 0.98, 39.61], [-1.62, 6.15, 36.62], [-12.84, 7.44, 34.96], [-12.81, 4.9, 33.15], [-1.56, 6.15, 31.41], [-12.84, 7.47, 29.67], [-10.59, 0.99, 56.31], [-12.84, 2.28, 54.65], [-10.59, 3.57, 52.88], [-1.61, 0.98, 51.13], [-12.84, 2.27, 49.47], [-10.6, 3.57, 46.48], [-1.62, 0.98, 44.81], [-12.84, 2.27, 43.04], [-10.6, 3.56, 41.28], [-12.84, 4.85, 39.61], [-12.84, 2.28, 36.62], [-10.6, 3.57, 34.96], [-10.59, 0.95, 33.16], [-12.8, 2.21, 31.44], [-10.67, 3.58, 29.67], [-1.61, 0.99, 56.31], [-3.86, 2.28, 54.65], [-1.61, 3.57, 52.88], [-6.11, 0.98, 51.13], [-3.86, 2.27, 49.47], [-1.62, 3.57, 46.48], [-6.11, 0.98, 44.81], [-3.86, 2.27, 43.04], [-1.61, 3.56, 41.28], [-3.86, 4.85, 39.61], [-3.86, 2.28, 36.62], [-1.62, 3.57, 34.96], [-1.55, 0.94, 33.2], [-3.84, 2.21, 31.59], [-1.69, 3.47, 29.92]], "relaxed_positions_A": [[-4.43, 1.43, 7.69], [-5.56, 0.0, 8.7], [-2.73, 2.03, 8.95], [-0.51, 1.35, 9.33], [-3.08, 4.16, 9.84], [-3.39, 7.59, 9.73], [-4.13, 1.98, 11.16], [-5.71, 4.25, 11.36], [-5.7, 7.42, 11.19], [-0.93, 5.77, 11.38], [-3.76, 0.01, 11.64], [-3.81, 3.9, 11.59], [-6.82, 1.97, 11.65], [-1.81, 3.63, 12.1], [-1.85, 0.26, 12.03], [-3.49, 5.85, 12.03], [-4.07, 3.63, 13.56], [-4.16, 0.29, 13.54], [-0.6, 5.84, 13.59], [-0.37, 1.94, 14.0], [-5.04, 5.81, 14.2], [-1.68, 0.0, 14.65], [-1.68, 3.87, 14.65], [-5.05, 1.94, 15.11], [-2.99, 5.81, 15.3], [-2.78, 1.94, 15.62], [-5.94, 4.14, 15.84], [-5.94, 7.48, 15.84], [-6.59, 1.94, 17.37], [-1.51, 4.14, 17.39], [-1.51, 7.48, 17.39], [-3.37, 5.81, 17.61], [-6.31, 0.0, 17.77], [-6.31, 3.87, 17.77], [-2.52, 1.94, 17.94], [-4.38, 3.61, 18.16], [-4.38, 0.27, 18.16], [-6.04, 5.81, 18.18], [-6.68, 3.61, 19.71], [-6.68, 0.27, 19.71], [-3.11, 5.81, 19.93], [-2.9, 1.94, 20.24], [-0.84, 5.81, 20.44], [-4.21, 0.0, 20.9], [-4.21, 3.87, 20.9], [-0.85, 1.94, 21.35], [-5.57, 5.76, 21.61], [-5.29, 1.97, 21.96], [-1.7, 4.18, 22.07], [-1.83, 7.51, 21.99], [-2.39, 1.98, 23.54], [-4.04, 4.12, 23.58], [-4.1, 7.5, 23.38], [-5.82, 5.83, 23.92], [-2.09, 7.76, 23.95], [-2.13, 3.88, 23.96], [-4.94, 1.85, 24.17], [-0.19, 3.55, 24.44], [-0.2, 0.37, 24.2], [-1.77, 5.86, 24.4], [-2.48, 3.79, 25.89], [-2.97, 0.3, 25.64], [-5.44, 5.28, 26.27], [-3.21, 5.97, 26.65], [-7.06, 3.88, 26.86], [-1.4, 5.49, 27.87], [-11.17, 1.43, 7.69], [-12.29, 0.0, 8.7], [-9.46, 2.03, 8.95], [-7.25, 1.35, 9.33], [-9.82, 4.16, 9.84], [-10.12, 7.59, 9.73], [-10.87, 1.98, 11.16], [-12.45, 4.25, 11.36], [-12.44, 7.42, 11.19], [-7.66, 5.77, 11.38], [-10.5, 0.01, 11.64], [-10.55, 3.9, 11.59], [-0.09, 1.97, 11.65], [-8.54, 3.63, 12.1], [-8.59, 0.26, 12.03], [-10.23, 5.85, 12.03], [-10.8, 3.63, 13.56], [-10.89, 0.29, 13.54], [-7.34, 5.84, 13.59], [-7.11, 1.94, 14.0], [-11.78, 5.81, 14.2], [-8.42, 0.0, 14.65], [-8.42, 3.87, 14.65], [-11.79, 1.94, 15.11], [-9.73, 5.81, 15.3], [-9.51, 1.94, 15.62], [-12.67, 4.14, 15.84], [-12.67, 7.48, 15.84], [-13.32, 1.94, 17.37], [-8.25, 4.14, 17.39], [-8.25, 7.48, 17.39], [-10.1, 5.81, 17.61], [-13.05, 0.0, 17.77], [-13.05, 3.87, 17.77], [-9.26, 1.94, 17.94], [-11.11, 3.61, 18.16], [-11.11, 0.27, 18.16], [-12.77, 5.81, 18.18], [-13.42, 3.61, 19.71], [-13.42, 0.27, 19.71], [-9.85, 5.81, 19.93], [-9.63, 1.94, 20.24], [-7.57, 5.81, 20.44], [-10.94, 0.0, 20.9], [-10.94, 3.87, 20.9], [-7.58, 1.94, 21.35], [-12.29, 5.77, 21.6], [-12.02, 1.97, 21.97], [-8.45, 4.18, 22.06], [-8.56, 7.51, 22.0], [-9.13, 1.98, 23.56], [-10.78, 4.12, 23.57], [-10.83, 7.49, 23.41], [-12.58, 5.83, 23.9], [-8.82, 0.01, 23.96], [-8.87, 3.88, 23.94], [-11.7, 1.85, 24.18], [-6.93, 3.54, 24.42], [-6.93, 0.37, 24.21], [-8.5, 5.86, 24.41], [-9.22, 3.79, 25.89], [-9.67, 0.28, 25.68], [-12.12, 5.32, 26.23], [-9.98, 5.94, 26.63], [-0.32, 3.93, 26.91], [-8.23, 5.32, 28.07], [-3.91, 4.52, 56.42], [-6.16, 5.8, 54.76], [-3.91, 7.09, 52.99], [-8.41, 4.5, 51.24], [-6.16, 5.79, 49.57], [-3.92, 7.09, 46.58], [-8.41, 4.5, 44.91], [-6.16, 5.79, 43.15], [-3.92, 7.08, 41.38], [-6.16, 0.62, 39.72], [-6.16, 5.8, 36.73], [-3.92, 7.09, 35.06], [-3.89, 4.52, 33.25], [-6.24, 5.74, 31.56], [-3.98, 7.07, 29.91], [-8.4, 4.52, 56.42], [-10.65, 5.8, 54.76], [-8.4, 7.09, 52.99], [-12.9, 4.5, 51.24], [-10.65, 5.79, 49.57], [-8.41, 7.09, 46.58], [-12.9, 4.5, 44.91], [-10.65, 5.79, 43.15], [-8.41, 7.08, 41.38], [-10.65, 0.62, 39.72], [-10.65, 5.8, 36.73], [-8.41, 7.09, 35.06], [-8.41, 4.64, 33.32], [-10.61, 5.8, 31.44], [-8.35, 6.99, 29.66], [-6.15, 0.64, 56.42], [-8.4, 1.93, 54.76], [-6.16, 3.22, 52.99], [-10.65, 0.63, 51.24], [-8.41, 1.92, 49.57], [-6.16, 3.22, 46.58], [-10.65, 0.63, 44.91], [-8.41, 1.92, 43.15], [-6.16, 3.21, 41.38], [-8.41, 4.5, 39.72], [-8.41, 1.92, 36.73], [-6.16, 3.21, 35.06], [-6.2, 0.61, 33.3], [-8.47, 1.73, 31.52], [-6.13, 3.08, 30.03], [-12.89, 4.52, 56.42], [-1.67, 5.8, 54.76], [-12.89, 7.09, 52.99], [-3.92, 4.5, 51.24], [-1.67, 5.79, 49.57], [-12.9, 7.09, 46.58], [-3.92, 4.5, 44.91], [-1.67, 5.79, 43.15], [-12.9, 7.08, 41.38], [-1.67, 0.62, 39.72], [-1.67, 5.8, 36.73], [-12.9, 7.09, 35.06], [-12.92, 4.55, 33.25], [-1.61, 5.75, 31.41], [-12.84, 7.1, 29.74], [-10.64, 0.64, 56.42], [-12.89, 1.93, 54.76], [-10.65, 3.22, 52.99], [-1.67, 0.63, 51.24], [-12.9, 1.92, 49.57], [-10.65, 3.22, 46.58], [-1.67, 0.63, 44.91], [-12.9, 1.92, 43.15], [-10.65, 3.21, 41.38], [-12.9, 4.5, 39.72], [-12.9, 1.92, 36.73], [-10.65, 3.21, 35.06], [-10.66, 0.59, 33.31], [-12.82, 1.84, 31.51], [-10.68, 3.18, 29.79], [-1.66, 0.64, 56.42], [-3.91, 1.93, 54.76], [-1.66, 3.22, 52.99], [-6.16, 0.63, 51.24], [-3.91, 1.92, 49.57], [-1.67, 3.22, 46.58], [-6.16, 0.63, 44.91], [-3.91, 1.92, 43.15], [-1.67, 3.21, 41.38], [-3.91, 4.5, 39.72], [-3.92, 1.92, 36.73], [-1.67, 3.21, 35.06], [-1.65, 0.55, 33.28], [-3.88, 1.8, 31.66], [-1.7, 3.04, 29.96]], "largest_force_eV_per_A": 0.067}, "notes_on_the_results": {"warnings": ["La₃TaO₇'s bare levels, and so the dipole, are those of its partly filled plane, and may be far from a real surface's. So may the line-up, where the crystals hardly bond.", "Spin–orbit coupling may close or invert Bi₂Te₂Se's gap, so its edges may be out by a few tenths of an eV.", "The comparison with measurements had no search of the whole zone, and took every spin–orbit shift from r²SCAN, so it doesn't test how the edges of Bi₂Te₂Se are found here."]}, "run_times": ["structure search with the learned potential PET-MAD and D3 (222 atoms): 748 s on 16 vCPUs (AMD EPYC).", "r²SCAN+rVV10 potentials and edges of a bulk crystal in our DFT code, 2 runs (5 to 22 atoms): 7 to 8 s each on 16 vCPUs (AMD EPYC).", "HSE06 band edges of a bulk crystal in our DFT code (22 atoms): 7 s on 60 vCPUs (AMD EPYC).", "HSE06 band edges of a bulk crystal in our DFT code (5 atoms): 10 s on 16 vCPUs (AMD EPYC).", "r²SCAN+rVV10 relaxation of a slab in our DFT code, 10 runs (90 to 222 atoms): 100 to 4,110 s each on 16 vCPUs (AMD EPYC, Intel Xeon).", "r²SCAN+rVV10 single point of a slab in our DFT code, 3 runs (222 atoms): 453 to 980 s each on 60 vCPUs (AMD EPYC, Intel Xeon).", "r²SCAN+rVV10 single point of a slab in our DFT code, 4 runs (90 to 132 atoms): 99 to 170 s each on 16 vCPUs (AMD EPYC, Intel Xeon).", "HSE06 band edges of La₃TaO₇, at listed points and over the zone, in our DFT code (22 atoms): 24 s on 16 vCPUs (AMD EPYC).", "HSE06 band edges of Bi₂Te₂Se, at listed points and over the zone, in our DFT code (5 atoms): 17 s on 16 vCPUs (Intel Xeon).", "HSE06 band edges of Bi₂Te₂Se over the zone, without and with spin–orbit coupling, each started from r²SCAN, in our DFT code (5 atoms): 172 s on 16 vCPUs (Intel Xeon)."]}